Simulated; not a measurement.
{"formula": "RbBa2ReN4", "space_group": "P2_1", "property": "orbital make-up of the electronic states", "method": {"name": "r²SCAN, with Löwdin's projections of the states", "program": "our DFT code", "known_error": "In our tests on 61 crystals, our DFT code and VASP agreed within 0.05 eV on a centre and 1 point on a share nine times in ten, but another choice of orbitals often changes a share by 10 to 60% of itself, and typically moves a centre by 0.1 eV, or by 0.3 for an early metal's d and 0.7 for a metal's p."}, "notes": ["Our DFT code projects the states on free atoms' orbitals, made orthogonal by Löwdin's method, and our own script averages over energy, so counts and shares are approximate.", "A shell's centre is the mean energy of the middle 80% of its filled states, over all its element's atoms, and its marks are the means around their 10% and 90% points. Its count includes its share of the bonds, so a formally empty shell has one too.", "What a shell has below the lowest energy that is counted, as in the 2s bands of N, O and F, is left out, so its count can be short.", "Energies are from the valence-band top, and states are counted down to −12 eV, or −17 for Rb 4p and Ba 5p. A shell may have gaps between its marks, so its centre is a mean and needn't be a level. Weight in a distant band can pull a mark far out, and the centre too.", "The shares of the highest filled and the lowest empty state are means over any states that are degenerate with them. Those within 0.3 eV can differ, since a flatter band nearby can outweigh that state.", "The rest of the states lies in shells that aren't named, such as most elements' outer s, or in no orbital, as between the atoms. Most metals' empty p shells aren't projected on, so their neighbours' counts and shares take in part of that weight.", "The empty d shell of Ba is projected on for the shares, and not for the counts.", "The d shell of Ba is wide enough to take in part of the neighbours' states, so its weight in the filled states can be too high.", "These states are calculated without spin–orbit coupling, which would split Ba 5p, Rb 4p and Re 5d.", "The remaining notes are on the crystal's structure and ground state.", "The gap in r²SCAN is typically 20 to 30% too narrow, by our tests."], "structure": {"cell": {"a": 6.377, "b": 6.28, "c": 8.32, "beta": 97.07}, "sites": [["Rb", "2a", 0.2084, 0, 0.1956], ["Ba", "2a", 0.2651, 0.4539, 0.4961], ["Ba", "2a", 0.2972, 0.5302, 0.9986], ["Re", "2a", 0.2498, 0.987, 0.7264], ["N", "2a", 0.0287, 0.9207, 0.8362], ["N", "2a", 0.1546, 0.0246, 0.5153], ["N", "2a", 0.3868, 0.2333, 0.7961], ["N", "2a", 0.4453, 0.7752, 0.7549]], "relaxed_in": "r²SCAN", "starting_structure": "a guess, made by putting other elements into another crystal's structure, and relaxing or resizing it with learned potentials"}, "values": {"filled_shells": {"Rb 4p": {"electrons_per_atom": 6.0, "centre_eV": -10.78, "lower_mark_eV": -11.6, "upper_mark_eV": -10.6}, "Ba 5p": {"electrons_per_atom": 6.0, "centre_eV": -11.84, "lower_mark_eV": -13.2, "upper_mark_eV": -10.9}, "Re 5d": {"electrons_per_atom": 4.5, "centre_eV": -3.64, "lower_mark_eV": -6.0, "upper_mark_eV": -3.4}, "N 2p": {"electrons_per_atom": 4.3, "centre_eV": -1.7, "lower_mark_eV": -3.7, "upper_mark_eV": -0.2}}, "shares_within_0.3_eV_of_the_valence_band_top_percent": {"N 2p": 89, "Ba 5d": 6, "the rest": 4}, "shares_within_0.3_eV_of_the_conduction_band_bottom_percent": {"Ba 5d": 34, "Re 5d": 30, "N 2p": 22, "the rest": 15}, "shares_of_the_highest_filled_state_percent": {"N 2p": 92, "Ba 5d": 4, "the rest": 4}, "shares_of_the_lowest_empty_state_percent": {"Ba 5d": 36, "Re 5d": 33, "N 2p": 18, "the rest": 14}}, "ground_state": {"method": "r²SCAN", "program": "our DFT code", "energy_above_hull_meV_per_atom": 0, "magnetic_order": "none"}, "notes_on_the_results": {"notes": ["The highest energy at which Rb 4p holds most of the states is −10.55 eV, and the next band begins 6.55 eV above that. The highest energy at which Ba 5p holds most of the states is −11.15 eV, and the next band begins 0.25 eV above that.", "The remaining notes are on the crystal's structure and ground state.", "The crystal's relaxation began in space group P1 with 16 atoms in the primitive cell, and ended within 0.03 Å of the higher symmetry of space group P2_1."]}, "run_times": {"this_property": ["Our DFT code, r²SCAN single point with density of states, 2 runs (16 atoms, 48 k-points, 567-point k-mesh for the density of states): 2.3 to 3.2 min each on 16 vCPUs (Intel Xeon).", "Of these, the runs added for the analysis of the shells (methods run: r²SCAN) used 37 vCPU-minutes.", "Of these, the runs added for the analysis of the band edges (methods run: r²SCAN) used 51 vCPU-minutes.", "A calculation may also rest on runs that weren't added for it."]}}